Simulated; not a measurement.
{"series": "Ordered monolayers: Si–H* + R–C≡CH → Si–CH=CHR*; Si(111), with one H on each top Si atom; 3.91 molecules per nm²", "what_changes": "the tail", "about": "These values are gathered from the members' own records, and the series may have further members that aren't given here. A pair of members is compared in the methods that have both. The methods disagree on it if two put it in opposite orders, each by more than any stated margin, and it's otherwise too close to tell if one is within that margin. Signs are counted likewise. A percentage is null where the mean size is within the margin. Agreement between methods doesn't show that they're right.", "quantities": [{"quantity": "the energy of the equation, per molecule, in eV", "methods_and_checks": ["Plane-wave PAW DFT in VASP 6.6.1, at 0 K with no vibrations. rev-vdW-DF2 relaxed the structures, and r²SCAN+rVV10, optB88-vdW and BEEF-vdW are single points on those. These calculations missed our marks against measured monolayers, as their changes of work function are off by 69 to 87%, mostly too negative, and their energies are unchecked. A second, harder search of 55 random layers found a packing over 0.1 eV lower for 3 of them, by up to 0.3 eV (16%). It moved their changes of work function, which depend strongly on the packing, by about 0.14 eV (12%) on average, and by up to 1.6 eV."], "members": [{"member": "R = butyl", "rev-vdW-DF2": -2.32, "r²SCAN+rVV10": -2.38, "optB88-vdW": -2.44, "BEEF-vdW": -2.14}, {"member": "R = phenyl", "rev-vdW-DF2": -2.47, "r²SCAN+rVV10": -2.58, "optB88-vdW": -2.58, "BEEF-vdW": -2.26}, {"member": "R = octyl", "rev-vdW-DF2": -2.64, "r²SCAN+rVV10": -2.72, "optB88-vdW": -2.91, "BEEF-vdW": -2.39}, {"member": "R = dodecyl", "rev-vdW-DF2": -2.99, "r²SCAN+rVV10": -3.07, "optB88-vdW": -3.39, "BEEF-vdW": -2.68}, {"member": "R = octadecyl", "rev-vdW-DF2": -3.51, "r²SCAN+rVV10": -3.61, "optB88-vdW": -4.13, "BEEF-vdW": -3.07}], "agreement": {"margin": 0.1, "all methods": {"on_each_member's_sign": {"agree": 5, "disagree": 0}, "on_each_pair's_order": {"agree": 10, "disagree": 0}}, "r²SCAN+rVV10 against rev-vdW-DF2": {"on_each_member's_sign": {"agree": 5, "disagree": 0}, "on_each_pair's_order": {"agree": 10, "disagree": 0}, "mean_difference": -0.086, "mean_absolute_difference_as_percent_of_the_mean_size": 3.1, "mean_absolute_difference_in_changes_between_members_as_percent_of_their_mean_size": 4.1}, "optB88-vdW against rev-vdW-DF2": {"on_each_member's_sign": {"agree": 5, "disagree": 0}, "on_each_pair's_order": {"agree": 10, "disagree": 0}, "mean_difference": -0.304, "mean_absolute_difference_as_percent_of_the_mean_size": 10.9, "mean_absolute_difference_in_changes_between_members_as_percent_of_their_mean_size": 44.8}, "BEEF-vdW against rev-vdW-DF2": {"on_each_member's_sign": {"agree": 5, "disagree": 0}, "on_each_pair's_order": {"agree": 10, "disagree": 0}, "mean_difference": 0.278, "mean_absolute_difference_as_percent_of_the_mean_size": 10.0, "mean_absolute_difference_in_changes_between_members_as_percent_of_their_mean_size": 21.4}}}, {"quantity": "the change of work function, in eV", "methods_and_checks": ["Plane-wave PAW DFT in VASP 6.6.1, at 0 K with no vibrations. rev-vdW-DF2 relaxed the structures, and r²SCAN+rVV10, optB88-vdW and BEEF-vdW are single points on those. These calculations missed our marks against measured monolayers, as their changes of work function are off by 69 to 87%, mostly too negative, and their energies are unchecked. A second, harder search of 55 random layers found a packing over 0.1 eV lower for 3 of them, by up to 0.3 eV (16%). It moved their changes of work function, which depend strongly on the packing, by about 0.14 eV (12%) on average, and by up to 1.6 eV."], "members": [{"member": "R = butyl", "rev-vdW-DF2": -1.02, "r²SCAN+rVV10": -1.04, "optB88-vdW": -1.02, "BEEF-vdW": -1.01}, {"member": "R = phenyl", "rev-vdW-DF2": -0.93, "r²SCAN+rVV10": -0.94, "optB88-vdW": -0.93, "BEEF-vdW": -0.92}, {"member": "R = octyl", "rev-vdW-DF2": -0.97, "r²SCAN+rVV10": -0.99, "optB88-vdW": -0.97, "BEEF-vdW": -0.97}, {"member": "R = dodecyl", "rev-vdW-DF2": -0.98, "r²SCAN+rVV10": -0.99, "optB88-vdW": -0.97, "BEEF-vdW": -0.97}, {"member": "R = octadecyl", "rev-vdW-DF2": -0.98, "r²SCAN+rVV10": -1.0, "optB88-vdW": -0.98, "BEEF-vdW": -0.98}], "agreement": {"margin": 0.3, "all methods": {"on_each_member's_sign": {"agree": 5, "disagree": 0}, "on_each_pair's_order": {"agree": 0, "disagree": 0, "too_close_to_tell": 10}}, "r²SCAN+rVV10 against rev-vdW-DF2": {"on_each_member's_sign": {"agree": 5, "disagree": 0}, "on_each_pair's_order": {"agree": 0, "disagree": 0, "too_close_to_tell": 10}, "mean_difference": -0.016, "mean_absolute_difference_as_percent_of_the_mean_size": 1.6, "mean_absolute_difference_in_changes_between_members_as_percent_of_their_mean_size": null}, "optB88-vdW against rev-vdW-DF2": {"on_each_member's_sign": {"agree": 5, "disagree": 0}, "on_each_pair's_order": {"agree": 0, "disagree": 0, "too_close_to_tell": 10}, "mean_difference": 0.002, "mean_absolute_difference_as_percent_of_the_mean_size": 0.2, "mean_absolute_difference_in_changes_between_members_as_percent_of_their_mean_size": null}, "BEEF-vdW against rev-vdW-DF2": {"on_each_member's_sign": {"agree": 5, "disagree": 0}, "on_each_pair's_order": {"agree": 0, "disagree": 0, "too_close_to_tell": 10}, "mean_difference": 0.006, "mean_absolute_difference_as_percent_of_the_mean_size": 0.6, "mean_absolute_difference_in_changes_between_members_as_percent_of_their_mean_size": null}}}]}